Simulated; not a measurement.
{"series": "Selective deposition: each precursor on a layer of aniline on bare Rh(111)", "what_changes": "the precursor", "about": "These values are gathered from the members' own records, and the series may have further members that aren't given here. A pair of members is compared in the methods that have both. The methods disagree on it if two put it in opposite orders, each by more than any stated margin, and it's otherwise too close to tell if one is within that margin. Signs are counted likewise. A percentage is null where the mean size is within the margin. Agreement between methods doesn't show that they're right.", "quantities": [{"quantity": "the whole precursor's adsorption energy on the full layer, in eV", "methods_and_checks": ["Plane-wave PAW DFT on slabs in the DFT code. Learned potentials proposed the structures, r²SCAN+rVV10 converged them, and any other method is a single point on those. Energies have no zero-point terms. Each member has the fastest of its searched reactions, by transition-state theory at 250 °C and 10 Pa, so the sort can change along the series. A product can fall back until its by-product leaves, or until a further step uses it up, which is assumed to take a second. An H atom that splits off an arriving molecule on a metal is assumed not to return. The layer is one packing in a small periodic cell, on an ideal slab, and a missing molecule repeats in every cell. A real layer has a range of gaps, and boundaries and dirt, and can spread aside to make room. A co-reactant can also change it, as by hydrolysing a silane's remaining ligands. So these numbers don't say whether a real film grows. No barrier in a layer has been checked against a measurement. Forty cases on layers were searched again, from another seed and with twice the effort. In r²SCAN+rVV10, 76 bound states moved by 0.06 eV on average (5% of the binding), and three were lower by 0.2 to 0.9 eV. 126 reactions' tops moved by 0.15 eV (13% of their mean distance from the gas's level): 12 were lower by 0.2 to 1.3 eV, and 14 higher by 0.2 to 1.0. So the fastest rate at 250 °C moved over a hundredfold on 17 of 75 faces. Both searches share their potentials and their rules for sites, and can miss the same path. These are calculated steps on ideal slabs, and no forecast of whether or where a film grows, even where the methods agree. A rule that we built on such steps called 22 of 50 published cases of selective deposition rightly (44%), where always saying “no selectivity” gets 25."], "members": [{"member": "Hf(NMe₂)₄ [tetrakis(dimethylamido)hafnium]", "r²SCAN+rVV10": -1.12, "rev-vdW-DF2": -0.95, "optB88-vdW": -1.33}, {"member": "HfCl₄ [hafnium tetrachloride]", "r²SCAN+rVV10": -1.06, "rev-vdW-DF2": -0.96, "optB88-vdW": -1.24}, {"member": "MoO₂Cl₂ [dichlorodioxomolybdenum]", "r²SCAN+rVV10": -1.09, "rev-vdW-DF2": -0.87, "optB88-vdW": -1.07}, {"member": "Ru(EtCp)₂ [bis(ethylcyclopentadienyl)ruthenium]", "r²SCAN+rVV10": -1.17, "rev-vdW-DF2": -1.07, "optB88-vdW": -1.43}, {"member": "Ru(tmm)(CO)₃ [tricarbonyl(trimethylenemethane)ruthenium]", "r²SCAN+rVV10": -0.8, "rev-vdW-DF2": -0.65, "optB88-vdW": -0.91}], "agreement": {"margin": 0.1, "all methods": {"on_each_member's_sign": {"agree": 5, "disagree": 0}, "on_each_pair's_order": {"agree": 5, "disagree": 0, "too_close_to_tell": 5}}, "rev-vdW-DF2 against r²SCAN+rVV10": {"on_each_member's_sign": {"agree": 5, "disagree": 0}, "on_each_pair's_order": {"agree": 5, "disagree": 0, "too_close_to_tell": 5}, "mean_difference": 0.148, "mean_absolute_difference_as_percent_of_the_mean_size": 14.1, "mean_absolute_difference_in_changes_between_members_as_percent_of_their_mean_size": 38.8}, "optB88-vdW against r²SCAN+rVV10": {"on_each_member's_sign": {"agree": 5, "disagree": 0}, "on_each_pair's_order": {"agree": 5, "disagree": 0, "too_close_to_tell": 5}, "mean_difference": -0.148, "mean_absolute_difference_as_percent_of_the_mean_size": 14.9, "mean_absolute_difference_in_changes_between_members_as_percent_of_their_mean_size": 82.5}}}, {"quantity": "the energy of the fastest reaction's top on the full layer, from the reactants, in eV", "methods_and_checks": ["Plane-wave PAW DFT on slabs in the DFT code. Learned potentials proposed the structures, r²SCAN+rVV10 converged them, and any other method is a single point on those. Energies have no zero-point terms. Each member has the fastest of its searched reactions, by transition-state theory at 250 °C and 10 Pa, so the sort can change along the series. A product can fall back until its by-product leaves, or until a further step uses it up, which is assumed to take a second. An H atom that splits off an arriving molecule on a metal is assumed not to return. The layer is one packing in a small periodic cell, on an ideal slab, and a missing molecule repeats in every cell. A real layer has a range of gaps, and boundaries and dirt, and can spread aside to make room. A co-reactant can also change it, as by hydrolysing a silane's remaining ligands. So these numbers don't say whether a real film grows. No barrier in a layer has been checked against a measurement. Forty cases on layers were searched again, from another seed and with twice the effort. In r²SCAN+rVV10, 76 bound states moved by 0.06 eV on average (5% of the binding), and three were lower by 0.2 to 0.9 eV. 126 reactions' tops moved by 0.15 eV (13% of their mean distance from the gas's level): 12 were lower by 0.2 to 1.3 eV, and 14 higher by 0.2 to 1.0. So the fastest rate at 250 °C moved over a hundredfold on 17 of 75 faces. Both searches share their potentials and their rules for sites, and can miss the same path. These are calculated steps on ideal slabs, and no forecast of whether or where a film grows, even where the methods agree. A rule that we built on such steps called 22 of 50 published cases of selective deposition rightly (44%), where always saying “no selectivity” gets 25."], "members": [{"member": "Hf(NMe₂)₄ [tetrakis(dimethylamido)hafnium]", "note": "[C₆H₅N]H* + Hf(NMe₂)₄ → [C₆H₅N]Hf(NMe₂)₃* + HNMe₂, where the inhibitor's group is in square brackets.", "r²SCAN+rVV10": -0.25, "rev-vdW-DF2": -0.2, "optB88-vdW": -0.63}, {"member": "HfCl₄ [hafnium tetrachloride]", "note": "[C₆H₆N]* + HfCl₄ → Cl* + [C₆H₆N]HfCl₃, where the inhibitor's group is in square brackets. Its top is a constrained structure, and no saddle.", "r²SCAN+rVV10": -0.87, "rev-vdW-DF2": -0.58, "optB88-vdW": -0.81}, {"member": "MoCl₅ [molybdenum pentachloride]", "note": "MoCl₅ → MoCl₄* + Cl*. Somewhere on its path inhibitors have moved across the face, with no barrier calculated for that.", "r²SCAN+rVV10": -1.68, "rev-vdW-DF2": -1.15, "optB88-vdW": -1.4}, {"member": "MoO₂Cl₂ [dichlorodioxomolybdenum]", "note": "[C₆H₆N]* + MoO₂Cl₂ → Cl* + [C₆H₆N]MoO₂Cl, where the inhibitor's group is in square brackets.", "r²SCAN+rVV10": -0.07, "rev-vdW-DF2": 0.06, "optB88-vdW": -0.17}, {"member": "Ru(EtCp)₂ [bis(ethylcyclopentadienyl)ruthenium]", "note": "Ru(EtCp)₂ → C₁₄H₁₇Ru* + H*, by C–H scission.", "r²SCAN+rVV10": 0.74, "rev-vdW-DF2": 0.87, "optB88-vdW": 0.46}, {"member": "Ru(tmm)(CO)₃ [tricarbonyl(trimethylenemethane)ruthenium]", "note": "Ru(tmm)(CO)₃ → C₇H₅O₃Ru* + H*, by C–H scission.", "r²SCAN+rVV10": 1.16, "rev-vdW-DF2": 1.35, "optB88-vdW": 1.23}], "agreement": {"margin": 0.1, "all methods": {"on_each_member's_sign": {"agree": 5, "disagree": 0, "too_close_to_tell": 1}, "on_each_pair's_order": {"agree": 15, "disagree": 0}}, "rev-vdW-DF2 against r²SCAN+rVV10": {"on_each_member's_sign": {"agree": 5, "disagree": 0, "too_close_to_tell": 1}, "on_each_pair's_order": {"agree": 15, "disagree": 0}, "mean_difference": 0.22, "mean_absolute_difference_as_percent_of_the_mean_size": 27.7, "mean_absolute_difference_in_changes_between_members_as_percent_of_their_mean_size": 15.3}, "optB88-vdW against r²SCAN+rVV10": {"on_each_member's_sign": {"agree": 5, "disagree": 0, "too_close_to_tell": 1}, "on_each_pair's_order": {"agree": 15, "disagree": 0}, "mean_difference": -0.0583, "mean_absolute_difference_as_percent_of_the_mean_size": 24.5, "mean_absolute_difference_in_changes_between_members_as_percent_of_their_mean_size": 23.5}}}, {"quantity": "the whole precursor's adsorption energy on the layer with one molecule missing, in eV", "methods_and_checks": ["Plane-wave PAW DFT on slabs in the DFT code. Learned potentials proposed the structures, r²SCAN+rVV10 converged them, and any other method is a single point on those. Energies have no zero-point terms. Each member has the fastest of its searched reactions, by transition-state theory at 250 °C and 10 Pa, so the sort can change along the series. A product can fall back until its by-product leaves, or until a further step uses it up, which is assumed to take a second. An H atom that splits off an arriving molecule on a metal is assumed not to return. The layer is one packing in a small periodic cell, on an ideal slab, and a missing molecule repeats in every cell. A real layer has a range of gaps, and boundaries and dirt, and can spread aside to make room. A co-reactant can also change it, as by hydrolysing a silane's remaining ligands. So these numbers don't say whether a real film grows. No barrier in a layer has been checked against a measurement. Forty cases on layers were searched again, from another seed and with twice the effort. In r²SCAN+rVV10, 76 bound states moved by 0.06 eV on average (5% of the binding), and three were lower by 0.2 to 0.9 eV. 126 reactions' tops moved by 0.15 eV (13% of their mean distance from the gas's level): 12 were lower by 0.2 to 1.3 eV, and 14 higher by 0.2 to 1.0. So the fastest rate at 250 °C moved over a hundredfold on 17 of 75 faces. Both searches share their potentials and their rules for sites, and can miss the same path. These are calculated steps on ideal slabs, and no forecast of whether or where a film grows, even where the methods agree. A rule that we built on such steps called 22 of 50 published cases of selective deposition rightly (44%), where always saying “no selectivity” gets 25."], "members": [{"member": "Hf(NMe₂)₄ [tetrakis(dimethylamido)hafnium]", "r²SCAN+rVV10": -1.44, "rev-vdW-DF2": -1.13, "optB88-vdW": -1.47}, {"member": "HfCl₄ [hafnium tetrachloride]", "r²SCAN+rVV10": -1.95, "rev-vdW-DF2": -1.55, "optB88-vdW": -1.62}, {"member": "MoCl₅ [molybdenum pentachloride]", "r²SCAN+rVV10": -3.18, "rev-vdW-DF2": -2.49, "optB88-vdW": -2.66}, {"member": "MoO₂Cl₂ [dichlorodioxomolybdenum]", "r²SCAN+rVV10": -2.77, "rev-vdW-DF2": -2.31, "optB88-vdW": -2.33}, {"member": "Ru(EtCp)₂ [bis(ethylcyclopentadienyl)ruthenium]", "r²SCAN+rVV10": -1.17, "rev-vdW-DF2": -0.94, "optB88-vdW": -1.23}, {"member": "Ru(tmm)(CO)₃ [tricarbonyl(trimethylenemethane)ruthenium]", "r²SCAN+rVV10": -0.84, "rev-vdW-DF2": -0.64, "optB88-vdW": -0.86}], "agreement": {"margin": 0.1, "all methods": {"on_each_member's_sign": {"agree": 6, "disagree": 0}, "on_each_pair's_order": {"agree": 15, "disagree": 0}}, "rev-vdW-DF2 against r²SCAN+rVV10": {"on_each_member's_sign": {"agree": 6, "disagree": 0}, "on_each_pair's_order": {"agree": 15, "disagree": 0}, "mean_difference": 0.382, "mean_absolute_difference_as_percent_of_the_mean_size": 20.2, "mean_absolute_difference_in_changes_between_members_as_percent_of_their_mean_size": 19.0}, "optB88-vdW against r²SCAN+rVV10": {"on_each_member's_sign": {"agree": 6, "disagree": 0}, "on_each_pair's_order": {"agree": 15, "disagree": 0}, "mean_difference": 0.197, "mean_absolute_difference_as_percent_of_the_mean_size": 12.3, "mean_absolute_difference_in_changes_between_members_as_percent_of_their_mean_size": 27.4}}}, {"quantity": "the energy of the fastest reaction's top on the layer with one molecule missing, from the reactants, in eV", "methods_and_checks": ["Plane-wave PAW DFT on slabs in the DFT code. Learned potentials proposed the structures, r²SCAN+rVV10 converged them, and any other method is a single point on those. Energies have no zero-point terms. Each member has the fastest of its searched reactions, by transition-state theory at 250 °C and 10 Pa, so the sort can change along the series. A product can fall back until its by-product leaves, or until a further step uses it up, which is assumed to take a second. An H atom that splits off an arriving molecule on a metal is assumed not to return. The layer is one packing in a small periodic cell, on an ideal slab, and a missing molecule repeats in every cell. A real layer has a range of gaps, and boundaries and dirt, and can spread aside to make room. A co-reactant can also change it, as by hydrolysing a silane's remaining ligands. So these numbers don't say whether a real film grows. No barrier in a layer has been checked against a measurement. Forty cases on layers were searched again, from another seed and with twice the effort. In r²SCAN+rVV10, 76 bound states moved by 0.06 eV on average (5% of the binding), and three were lower by 0.2 to 0.9 eV. 126 reactions' tops moved by 0.15 eV (13% of their mean distance from the gas's level): 12 were lower by 0.2 to 1.3 eV, and 14 higher by 0.2 to 1.0. So the fastest rate at 250 °C moved over a hundredfold on 17 of 75 faces. Both searches share their potentials and their rules for sites, and can miss the same path. These are calculated steps on ideal slabs, and no forecast of whether or where a film grows, even where the methods agree. A rule that we built on such steps called 22 of 50 published cases of selective deposition rightly (44%), where always saying “no selectivity” gets 25."], "members": [{"member": "Hf(NMe₂)₄ [tetrakis(dimethylamido)hafnium]", "note": "Hf(NMe₂)₄ → C₈H₂₃HfN₄* + H*, by C–H scission.", "r²SCAN+rVV10": -1.14, "rev-vdW-DF2": -0.81, "optB88-vdW": -1.07}, {"member": "HfCl₄ [hafnium tetrachloride]", "note": "No further reaction was searched, since in the learned potential the precursor reacts freely with the face itself. The products of scission of its Hf–Cl bond didn't keep their bonds as DFT relaxed them."}, {"member": "MoCl₅ [molybdenum pentachloride]", "note": "MoCl₅ → its products* (Mo–Cl parted). It's taken to have no barrier, which DFT didn't test. Somewhere on its path inhibitors have moved across the face, with no barrier calculated for that."}, {"member": "MoO₂Cl₂ [dichlorodioxomolybdenum]", "note": "MoO₂Cl₂ → MoO₂Cl* + Cl*.", "r²SCAN+rVV10": -1.81, "rev-vdW-DF2": -1.34, "optB88-vdW": -1.45}, {"member": "Ru(EtCp)₂ [bis(ethylcyclopentadienyl)ruthenium]", "note": "Ru(EtCp)₂ → C₁₄H₁₇Ru* + H*, by C–H scission.", "r²SCAN+rVV10": -0.77, "rev-vdW-DF2": -0.45, "optB88-vdW": -0.64}, {"member": "Ru(tmm)(CO)₃ [tricarbonyl(trimethylenemethane)ruthenium]", "note": "[C₆H₆N]* + Ru(tmm)(CO)₃ → [C₆H₆N]Ru(tmm)(CO)₂* + CO, where the inhibitor's group is in square brackets. Its top is a constrained structure, and no saddle.", "r²SCAN+rVV10": -0.45, "rev-vdW-DF2": -0.15, "optB88-vdW": -0.37}], "agreement": {"margin": 0.1, "all methods": {"on_each_member's_sign": {"agree": 4, "disagree": 0}, "on_each_pair's_order": {"agree": 6, "disagree": 0}}, "rev-vdW-DF2 against r²SCAN+rVV10": {"on_each_member's_sign": {"agree": 4, "disagree": 0}, "on_each_pair's_order": {"agree": 6, "disagree": 0}, "mean_difference": 0.355, "mean_absolute_difference_as_percent_of_the_mean_size": 34.1, "mean_absolute_difference_in_changes_between_members_as_percent_of_their_mean_size": 11.7}, "optB88-vdW against r²SCAN+rVV10": {"on_each_member's_sign": {"agree": 4, "disagree": 0}, "on_each_pair's_order": {"agree": 6, "disagree": 0}, "mean_difference": 0.16, "mean_absolute_difference_as_percent_of_the_mean_size": 15.3, "mean_absolute_difference_in_changes_between_members_as_percent_of_their_mean_size": 20.7}}}]}